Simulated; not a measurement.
{"series": "Adsorption of Ta(NtBu)(NEt2)3 on β-Si₃N₄(0001)", "what_changes": "how the surface is ended", "about": "These values are gathered from the members' own records, and the series may have further members that aren't given here. A pair of members is compared in the methods that have both. The methods disagree on it if two put it in opposite orders, each by more than any stated margin, and it's otherwise too close to tell if one is within that margin. Signs are counted likewise. A percentage is null where the mean size is within the margin. Agreement between methods doesn't show that they're right.", "quantities": [{"quantity": "adsorption energy, in eV", "methods_and_checks": ["Plane-wave PAW DFT, with one adsorbate in a periodic slab's cell. A learned potential proposed the poses, r²SCAN+rVV10 relaxed the best, and the other functionals took its lowest structure, which they relaxed again on metals and left as it was elsewhere, so another form may be lower in them. Each value is for the lowest structure found in which the adsorbate stays whole, counted from the clean slab and the free adsorbate, and is negative for binding. A member that reacted in every start, or in effect in its lowest structure, is missing. Reactions weren't searched for and no barrier was calculated, so a member with no remark on a lower product may be only metastable too. Members can also differ in their cell, as each one's coverage shows, and unlike surfaces in their slab's thickness and in how fully they're ended."], "members": [{"member": "bare β-Si₃N₄(0001)", "note": "0.7 per nm²; N bonded to the surface's Si at 1.86 Å; counted from a metastable form of the clean slab; its class is unchecked against measurements", "r²SCAN+rVV10": -4.29, "rev-vdW-DF2": -3.76, "RPBE-D3": -3.58, "HSE06-D3": -4.65, "ωB97M-V": -4.66}, {"member": "β-Si₃N₄(0001) with 6.0 F and 6.0 NH per nm²", "note": "0.7 per nm²; no bond to the surface; its class is unchecked against measurements", "r²SCAN+rVV10": -0.93, "rev-vdW-DF2": -0.75, "RPBE-D3": -0.87, "HSE06-D3": -1.0, "ωB97M-V": -1.02}, {"member": "β-Si₃N₄(0001) with 6.0 NH₂ and 6.0 NH per nm²", "note": "0.7 per nm²; no bond to the surface; its class is unchecked against measurements", "r²SCAN+rVV10": -0.98, "rev-vdW-DF2": -0.81, "RPBE-D3": -1.01, "HSE06-D3": -1.05, "ωB97M-V": -1.09}, {"member": "β-Si₃N₄(0001) with 6.0 OH and 6.0 NH per nm²", "note": "0.7 per nm²; hydrogen-bonded; counted from a metastable form of the clean slab; the search also met a lower product of a reaction, at -1.42 eV in r²SCAN+rVV10; its class is unchecked against measurements", "r²SCAN+rVV10": -1.22, "rev-vdW-DF2": -1.07, "RPBE-D3": -1.11, "HSE06-D3": -1.27, "ωB97M-V": -1.24}], "agreement": {"margin": 0.05, "all methods": {"on_each_member's_sign": {"agree": 4, "disagree": 0}, "on_each_pair's_order": {"agree": 5, "disagree": 0, "too_close_to_tell": 1}}, "rev-vdW-DF2 against r²SCAN+rVV10": {"on_each_member's_sign": {"agree": 4, "disagree": 0}, "on_each_pair's_order": {"agree": 5, "disagree": 0, "too_close_to_tell": 1}, "mean_difference": 0.258, "mean_absolute_difference_as_percent_of_the_mean_size": 13.9, "mean_absolute_difference_in_changes_between_members_as_percent_of_their_mean_size": 11.1}, "RPBE-D3 against r²SCAN+rVV10": {"on_each_member's_sign": {"agree": 4, "disagree": 0}, "on_each_pair's_order": {"agree": 5, "disagree": 0, "too_close_to_tell": 1}, "mean_difference": 0.212, "mean_absolute_difference_as_percent_of_the_mean_size": 12.3, "mean_absolute_difference_in_changes_between_members_as_percent_of_their_mean_size": 22.0}, "HSE06-D3 against r²SCAN+rVV10": {"on_each_member's_sign": {"agree": 4, "disagree": 0}, "on_each_pair's_order": {"agree": 5, "disagree": 0, "too_close_to_tell": 1}, "mean_difference": -0.138, "mean_absolute_difference_as_percent_of_the_mean_size": 7.4, "mean_absolute_difference_in_changes_between_members_as_percent_of_their_mean_size": 9.0}, "ωB97M-V against r²SCAN+rVV10": {"on_each_member's_sign": {"agree": 4, "disagree": 0}, "on_each_pair's_order": {"agree": 5, "disagree": 0, "too_close_to_tell": 1}, "mean_difference": -0.148, "mean_absolute_difference_as_percent_of_the_mean_size": 8.0, "mean_absolute_difference_in_changes_between_members_as_percent_of_their_mean_size": 10.4}}}]}